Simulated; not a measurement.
{"formula": "Cm2BrCl5", "space_group": "Pm", "property": "Bader charges", "method": {"name": "r²SCAN+rVV10, with Bader's analysis of the density", "program": "our DFT code", "known_error": "In our tests on over 100 crystals, our DFT code's and VASP's mean charges of an element differed by 0.01 e in the median, and by about 0.3 e at most, in perchlorates, where our DFT code's match a calculation with all the electrons."}, "notes": ["A Bader charge is not an oxidation state: in a salt it's usually smaller, and in an alloy it also counts how the atoms share the space.", "Our own script averages the atoms' charges, and gives any maximum of the density on a bond between two like atoms of a non-metal or metalloid to those atoms.", "The values leave out spin–orbit coupling.", "The remaining notes are on the crystal's structure and ground state.", "Nearly all the compounds of Cm from which the hull is built are copies of like elements' compounds, so a missing competing phase is likelier than usual.", "The gap of a halide in r²SCAN+rVV10 is typically 25 to 35% too narrow, by our tests.", "With spin–orbit coupling a gap in r²SCAN+rVV10 is usually too narrow, so it needn't be nearer the real one than the gap without.", "r²SCAN+rVV10 can choose the wrong magnetic order, or give one to a crystal that really has none."], "values": {"mean_charges_e": {"Cm": 2.06, "Br": -0.63, "Cl": -0.7}, "mean_basin_volumes_Å3": {"Cm": 18.2, "Br": 31.0, "Cl": 25.9}}, "structure": {"cell": {"a": 7.325, "b": 4.205, "c": 7.47, "beta": 118.48}, "sites": [["Cm", "1a", 0, 0, 0], ["Cm", "1b", 0.3371, 0.5, 0.6679], ["Br", "1a", 0.3919, 0, 0.4121], ["Cl", "1a", 0.0597, 0, 0.6338], ["Cl", "1a", 0.5797, 0, 0.942], ["Cl", "1b", 0.2744, 0.5, 0.0191], ["Cl", "1b", 0.7642, 0.5, 0.7334], ["Cl", "1b", 0.9728, 0.5, 0.2488]], "relaxed_in": "r²SCAN+rVV10", "starting_structure": "a guess, made by putting other elements into another crystal's structure, with its cell estimated from like compounds, by learned potentials and a fit to DFT's volumes"}, "ground_state": {"method": "r²SCAN+rVV10", "program": "our DFT code", "energy_above_hull_meV_per_atom": 4, "magnetic_order": "antiferromagnetic"}, "notes_on_the_results": {"notes": ["The basins leave out 3% of the cell, where the density is under 0.001 electrons per bohr³."]}, "run_times": {"this_property": ["Our DFT code, r²SCAN+rVV10 single point with Bader charges (16 atoms, 120 k-points, spin-polarised): 57 s on 16 vCPUs (AMD EPYC)."]}}